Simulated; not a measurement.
{"title": "Diffusion of I through RhAl, as an interstitial", "series": ["I in intermetallic compounds, between the sites", "Light impurities in RhAl, between the sites"], "method": "Plane-wave PAW DFT in VASP 6.6.1, in a neutral periodic cell of the ideal crystal, of fixed size, with no spin–orbit coupling. The supercells have no spin, though PBEsol tested the guest's main structures for a moment. The learned potentials PET-OMat-S 1.0 and PET-MAD-S 1.6 proposed structures and shaped the optimiser's steps, and give none of the values. r²SCAN relaxed them with quicker settings: a coarse 2×2×2 k-mesh, a smearing of 0.2 eV, a cutoff of 400 eV, and softer PAW datasets, some with fewer semicore shells. Those also gave the guest's force constants, by central differences with the host held still. Its final energies are single points at 500 eV, with the recommended or harder datasets, on a 5×5×5 mesh in the coarse mesh's density (Harris's energy), extrapolated from a smearing of 0.1 eV to none. For those each structure was given any symmetry that it had within 0.1 Å, and stretched to those datasets' lattice, which was relaxed at 800 eV. r²SCAN+rVV10, PBEsol and RPBE gave single points at those structures on the coarse mesh, stretched to each one's own lattice (for r²SCAN+rVV10 only to first order, by the pressure), and take r²SCAN's correction for the mesh and its force constants. Each relaxed its own gases and elements.", "search": "Between them the potentials found 15 forms and tried 116 paths. r²SCAN's runs on those that could matter numbered 25 for single points, 1 for relaxations and 1 for searches for saddles. Each new saddle that converged was followed down to its ends. Twenty random cases were searched again, harder and from another seed but with the same potentials. They gave no path that was over 0.02 eV (1%) lower. The guest may push out a host atom that stays near, but the crystal has no other defect. In a real film, grain boundaries are often much faster than the lattice.", "definitions": "A migration barrier is the highest saddle of the lowest path found on which the guest can travel without end in those directions, over its lowest form. Directions are on the conventional cell's three axes. The diffusivity is a lone interstitial's, from harmonic transition-state theory for each hop found, summed over the crystal's network of them. It counts only the guest's own vibrations, and leaves out the host's, tunnelling, recrossing, expansion, melting and changes of phase. The theory fails where a barrier is under a few kT, and an error of 0.1 eV is 0.75 decades at 400 °C. The activation energy and D₀ are those of the tangent to ln D against 1/kT. The permeability is the interstitials' steady flux times a film's thickness, with 1 bar of each named gas on one side and no guest on the other. It assumes a dilute solution, surfaces in equilibrium with the gases, and that no compound of the guest forms, so under a reactive gas it's only a coefficient, to be scaled down to the guest's real activity. A relaxation volume is the defect's swelling of the crystal at a fixed shape: the rise in the cell's pressure times its volume, over the bulk modulus for an even scaling of the perfect crystal. A free crystal's can differ much where the crystal is anisotropic or its atoms shift under pressure, and a small one even in sign. The strain energy is roughly what the even swelling would release, and hasn't been taken off.", "known_errors": "We found no sound measurement for this sort of guest and host, so these values are unchecked. In tests, a still finer mesh moved barriers by up to 0.04 eV (3%) in eight cases, harder datasets at 600 eV by up to 0.01 eV (1%) in six, and a self-consistent density by as much in five. The fine mesh's own correction can be 0.2 eV (about 10%), so the path that the coarse one chose may not be quite the lowest. The cell's size wasn't tested. Relaxation volumes come from the coarse mesh, and were up to 12% off for five interstitials, and probably about 20% for copper's vacancy, though one doubtful test gave 50%. A hop that seemed to lie well under the highest had only one single point, which can miss its top.", "doubts": ["Some of these results are doubtful; see the notes after them."], "host": {"name": "RhAl", "structure": "CsCl type", "space_group": "Pm-3m (221)", "r²SCAN lattice constants, Å": [2.979, 2.979, 2.979], "r²SCAN bulk modulus, under a uniform stretch with no relaxation, GPa": 214, "supercell": "108 sites, about 13 Å or more from their images", "formation energy, eV per atom": {"r²SCAN": -1.17, "r²SCAN+rVV10": -1.16, "PBEsol": -1.09, "RPBE": -1.07}, "r²SCAN mean Bader charges, e": {"Rh": -2.08, "Al": 2.08}}, "traps": "In r²SCAN, the Al vacancy binds this guest by 7.40 eV. In r²SCAN, the Rh vacancy binds this guest by 6.39 eV. With vacancies in equilibrium, r²SCAN has at most about 10^-40 of the guests as interstitials at 400 °C. So a measured diffusivity would be that much lower, unless the guest moves faster with vacancies, which wasn't calculated. Such traps lower the effective diffusivity, but not the steady permeation by interstitials.", "values": {"migration barrier in all three dimensions, eV": {"static": {"r²SCAN": 0.73, "r²SCAN+rVV10": 0.73, "PBEsol": 0.73, "RPBE": 0.66}, "with zero-point energies": {"r²SCAN": 0.72, "r²SCAN+rVV10": 0.72, "PBEsol": 0.72, "RPBE": 0.65}}, "agreement": "r²SCAN, r²SCAN+rVV10, PBEsol and RPBE put the lowest static barrier from 0.66 to 0.73 eV, a spread of 10% of r²SCAN's value.", "diffusivity": {"log₁₀ D, with D in m²/s": {"100 °C": {"r²SCAN": -17.0, "r²SCAN+rVV10": -17.0, "PBEsol": -17.0, "RPBE": -16.0}, "400 °C": {"r²SCAN": -12.6, "r²SCAN+rVV10": -12.6, "PBEsol": -12.6, "RPBE": -12.1}, "800 °C": {"r²SCAN": -10.6, "r²SCAN+rVV10": -10.6, "PBEsol": -10.6, "RPBE": -10.2}}, "activation energy at 400 °C, eV": {"r²SCAN": 0.73, "r²SCAN+rVV10": 0.73, "PBEsol": 0.73, "RPBE": 0.65}, "log₁₀ D₀ at 400 °C, with D₀ in m²/s": {"r²SCAN": -7.2, "r²SCAN+rVV10": -7.2, "PBEsol": -7.2, "RPBE": -7.2}}, "log₁₀ of the permeability, in atoms m⁻¹ s⁻¹": {"under I₂": {"100 °C": {"r²SCAN": -162.3, "r²SCAN+rVV10": -161.8, "PBEsol": -148.6, "RPBE": -146.6}, "400 °C": {"r²SCAN": -82.3, "r²SCAN+rVV10": -82.0, "PBEsol": -74.7, "RPBE": -73.6}, "800 °C": {"r²SCAN": -45.2, "r²SCAN+rVV10": -45.0, "PBEsol": -40.4, "RPBE": -39.7}}, "under HI and H₂": {"100 °C": {"r²SCAN": -164.0, "r²SCAN+rVV10": -163.3, "PBEsol": -150.4, "RPBE": -147.8}, "400 °C": {"r²SCAN": -83.5, "r²SCAN+rVV10": -83.1, "PBEsol": -75.9, "RPBE": -74.5}, "800 °C": {"r²SCAN": -46.0, "r²SCAN+rVV10": -45.8, "PBEsol": -41.3, "RPBE": -40.4}}}}, "the lowest form, in r²SCAN": {"form": "The guest lies 1.52 Å from the nearest site, which is one of Al. Sites with no atom of their own within 0.7 Å: Al (1.5 Å from the guest), Al (1.5 Å from the guest). An atom of Al (2.3 Å from the guest) lies off the sites, or shares one. An atom of Al (2.3 Å from the guest) lies off the sites, or shares one.", "guest's nearest atoms' distances, Å": {"Al": [2.31, 2.31], "Rh": [2.41, 2.41, 2.57, 2.57]}, "guest's Bader charge, e": -0.53, "guest's Bader volume, Å³": 19.6, "quanta of the guest's vibrations, meV": [24, 24, 32], "relaxation volume, Å³": 43.4, "strain energy of the fixed cell, eV": 0.88, "atoms around the guest (x y z from it, Å)": "Al -0.42 0.00 2.27; Al -0.42 0.00 -2.27; Rh 1.49 -1.89 0.00; Rh 1.49 1.89 0.00; Rh -2.04 1.57 0.00; Rh -2.04 -1.57 0.00; Al 2.71 0.00 -1.45; Al 2.71 0.00 1.45; Al -0.31 -2.99 -1.48; Al -0.31 -2.99 1.48; Al -0.31 2.99 -1.48; Al -0.31 2.99 1.48"}, "the highest saddle for travel in all three dimensions, in r²SCAN": {"on a hop in which": "the guest moves 1.68 Å", "form": "The guest lies 1.09 Å from the nearest site, which is one of Al. Site with no atom of its own within 0.7 Å: Al (1.1 Å from the guest). An atom of Al (2.3 Å from the guest) lies off the sites, or shares one.", "guest's nearest atoms' distances, Å": {"Al": [2.29, 2.61, 2.61], "Rh": [2.35, 2.35, 2.86, 2.86, 2.86, 2.86]}, "guest's Bader charge, e": -0.71, "guest's Bader volume, Å³": 20.2, "quanta of the guest's vibrations across the path, meV": [30, 32], "relaxation volume, Å³": 43.4, "strain energy of the fixed cell, eV": 0.88, "atoms around the guest (x y z from it, Å)": "Al -1.62 0.00 1.62; Rh 0.84 -2.03 -0.84; Rh 0.84 2.03 -0.84; Al -0.84 0.00 -2.47; Al 2.47 0.00 0.84; Rh -2.31 1.52 -0.71; Rh 0.71 1.52 2.31; Rh -2.31 -1.52 -0.71; Rh 0.71 -1.52 2.31; Al 2.20 0.00 -2.20; Al -0.79 -3.11 0.79; Al -0.79 3.11 0.79"}, "path": {"about": "These hops can be repeated without end, with any steps between forms that differ by under 0.35 Å, which are taken to have no barrier and aren't listed. Energies here are r²SCAN's with the quicker settings, which can be 0.1 eV or more off, over form A, which is the lowest. A form with no energy wasn't fully relaxed in DFT, and its shape may be a learned potential's.", "forms": {"A": {"energy, eV": 0.0, "form": "The guest lies 1.52 Å from the nearest site, which is one of Al. Sites with no atom of their own within 0.7 Å: Al (1.5 Å from the guest), Al (1.5 Å from the guest). An atom of Al (2.3 Å from the guest) lies off the sites, or shares one. An atom of Al (2.3 Å from the guest) lies off the sites, or shares one.", "guest's nearest atoms' distances, Å": {"Al": [2.31, 2.31], "Rh": [2.41, 2.41, 2.57, 2.57]}}}, "hops": [{"from": "A", "to": "A", "top, eV": null, "note": "No saddle was shown to join these forms. The path is a learned potential's or a straight one, which DFT checked only by single points."}, {"from": "A", "to": "A", "in which": "the guest moves 1.68 Å", "top, eV": 0.74}]}, "notes_on_the_results": {"doubts": ["The fixed cell holds 0.88 eV of strain with the lowest interstitial, and in a larger one its energy would probably be lower by half of that or more.", "The fixed cell holds 0.88 eV of strain with the highest saddle, and in a larger one its energy would probably be lower by half of that or more."]}, "run_times": ["a perfect crystal, relaxed in r²SCAN in VASP, 4 runs (1 to 2 atoms): 44 to 87 s each on 32 vCPUs (AMD EPYC, Intel Xeon).", "a perfect crystal, relaxed in PBEsol in VASP, 3 runs (1 to 2 atoms): 27 to 45 s each on 32 vCPUs (AMD EPYC).", "a perfect crystal, relaxed in RPBE in VASP, 3 runs (1 to 2 atoms): 27 to 59 s each on 32 vCPUs (AMD EPYC).", "a perfect crystal, relaxed in r²SCAN+rVV10 in VASP, 3 runs (1 to 2 atoms): 52 to 92 s each on 32 vCPUs (AMD EPYC).", "a reference gas, relaxed in r²SCAN in VASP, with its vibrations, 3 runs (2 atoms): 191 to 381 s each on 16 vCPUs (AMD EPYC, Intel Xeon).", "a reference gas, relaxed in PBEsol in VASP, with its vibrations, 3 runs (2 atoms): 65 to 195 s each on 16 vCPUs (AMD EPYC).", "a reference gas, relaxed in RPBE in VASP, with its vibrations, 3 runs (2 atoms): 65 to 102 s each on 16 vCPUs (AMD EPYC).", "a reference gas, relaxed in r²SCAN+rVV10 in VASP, with its vibrations, 3 runs (2 atoms): 435 to 550 s each on 16 vCPUs (AMD EPYC, Intel Xeon).", "single points in r²SCAN and r²SCAN+rVV10 in VASP, with Bader charges by critic2, and r²SCAN's levels on the fine mesh, 3 runs (108 to 109 atoms): 2,044 to 8,364 s each on 32 vCPUs (AMD EPYC).", "a PBEsol single point in VASP, on the coarse mesh, 3 runs (108 to 109 atoms): 575 to 939 s each on 16 vCPUs (AMD EPYC, Intel Xeon).", "a RPBE single point in VASP, on the coarse mesh, 3 runs (108 to 109 atoms): 751 to 1,059 s each on 16 vCPUs (AMD EPYC, Intel Xeon).", "a search for forms and paths with the learned potential PET-OMat-S 1.0, which only proposes structures (109 atoms): 738 s on 8 vCPUs (AMD EPYC).", "a search for forms and paths with the learned potential PET-MAD-S 1.6, which only proposes structures (109 atoms): 798 s on 8 vCPUs (Intel Xeon).", "the choice of the next runs, with any further paths from the learned potential PET-OMat-S 1.0, 4 runs: 2 to 9 s each on 4 vCPUs (AMD EPYC, Intel Xeon).", "a r²SCAN single point in VASP, to screen a proposed structure, 25 runs (109 atoms): 376 to 1,071 s each on 16 vCPUs (AMD EPYC, Intel Xeon).", "a r²SCAN relaxation in VASP, with the guest's force constants (109 atoms): 1,873 s on 32 vCPUs (AMD EPYC).", "a r²SCAN search for a saddle in VASP, with the guest's force constants and a descent to its ends (109 atoms): 3,752 s on 32 vCPUs (AMD EPYC).", "PBEsol single points in VASP, with and without spin, 2 runs (109 atoms): 979 to 1,080 s each on 16 vCPUs (AMD EPYC, Intel Xeon)."]}